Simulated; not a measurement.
{"series": "Adsorption of the methylaluminium chlorides on W(110), with half a layer of O in threefold hollows (2×1), beyond DFT", "what_changes": "the number of Cl", "about": "These values are gathered from the members' own records, and the series may have further members that aren't given here. A pair of members is compared in the methods that have both. The methods disagree on it if two put it in opposite orders, each by more than any stated margin, and it's otherwise too close to tell if one is within that margin. Signs are counted likewise. A percentage is null where the mean size is within the margin. Agreement between methods doesn't show that they're right.", "quantities": [{"quantity": "adsorption energy, in eV", "methods_and_checks": ["Plane-wave PAW DFT, with one adsorbate in a periodic slab's cell. A learned potential proposed the poses, r²SCAN+rVV10 relaxed the best, and the other functionals took its lowest structure, which they relaxed again on metals and left as it was elsewhere, so another form may be lower in them. Each value is for the lowest structure found in which the adsorbate stays whole, counted from the clean slab and the free adsorbate, and is negative for binding. A member that reacted in every start, or in effect in its lowest structure, is missing. Reactions weren't searched for and no barrier was calculated, so a member with no remark on a lower product may be only metastable too. Members can also differ in their cell, as each one's coverage shows, and unlike surfaces in their slab's thickness and in how fully they're ended. The methods beyond DFT are single points on r²SCAN+rVV10's structures. The RPA takes the whole slab and PBEsol's orbitals, and rSE adds renormalised single excitations. A CCSD(T)-corrected value is RPA+rSE's on the slab, or failing that r²SCAN+rVV10's, plus CCSD(T)'s difference from it on a capped cluster."], "members": [{"member": "AlMe3", "note": "0.9 per nm²; C bonded to the surface's W at 2.30 Å; counted from the monomer, though its vapour can be largely dimers; the search also met a lower product of a reaction, at -2.45 eV in r²SCAN+rVV10; in r²SCAN+rVV10 its class is unchecked against measurements; its own record has a doubt; in RPA its class is unchecked against measurements", "RPA": -1.07, "r²SCAN+rVV10": -1.35}, {"member": "AlMe2Cl", "note": "0.9 per nm²; Al bonded to the surface's O at 1.84 Å; counted from the monomer, though its vapour can be largely dimers; the search also met a lower product of a reaction, at -2.40 eV in r²SCAN+rVV10; in r²SCAN+rVV10 its class is unchecked against measurements; in RPA its class is unchecked against measurements", "RPA": -1.67, "r²SCAN+rVV10": -1.91, "rev-vdW-DF2": -1.66, "vdW-DF2": -1.31}, {"member": "AlCl3", "note": "0.9 per nm²; Al bonded to the surface's O at 1.80 Å; counted from the monomer, though its vapour can be largely dimers; the search also met a lower product of a reaction, at -2.56 eV in r²SCAN+rVV10; in r²SCAN+rVV10 its class is unchecked against measurements; in RPA its class is unchecked against measurements", "RPA": -1.71, "r²SCAN+rVV10": -1.95, "rev-vdW-DF2": -1.67, "vdW-DF2": -1.42}], "agreement": {"margin": 0.05, "all methods": {"on_each_member's_sign": {"agree": 3, "disagree": 0}, "on_each_pair's_order": {"agree": 2, "disagree": 0, "too_close_to_tell": 1}}, "r²SCAN+rVV10 against RPA": {"on_each_member's_sign": {"agree": 3, "disagree": 0}, "on_each_pair's_order": {"agree": 2, "disagree": 0, "too_close_to_tell": 1}, "mean_difference": -0.253, "mean_absolute_difference_as_percent_of_the_mean_size": 17.1, "mean_absolute_difference_in_changes_between_members_as_percent_of_their_mean_size": 6.3}, "rev-vdW-DF2 against RPA": {"on_each_member's_sign": {"agree": 2, "disagree": 0}, "on_each_pair's_order": {"agree": 0, "disagree": 0, "too_close_to_tell": 1}, "mean_difference": 0.025, "mean_absolute_difference_as_percent_of_the_mean_size": 1.5, "mean_absolute_difference_in_changes_between_members_as_percent_of_their_mean_size": null}, "vdW-DF2 against RPA": {"on_each_member's_sign": {"agree": 2, "disagree": 0}, "on_each_pair's_order": {"agree": 0, "disagree": 0, "too_close_to_tell": 1}, "mean_difference": 0.325, "mean_absolute_difference_as_percent_of_the_mean_size": 19.2, "mean_absolute_difference_in_changes_between_members_as_percent_of_their_mean_size": null}}}]}